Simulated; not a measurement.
{"formula": "Sr2Zn5Ge3", "space_group": "P4mm", "property": "Bader charges", "method": {"name": "r²SCAN, with Bader's analysis of the density", "program": "our DFT code", "known_error": "In our tests on over 100 crystals, our DFT code's and VASP's mean charges of an element differed by 0.01 e in the median, and by about 0.3 e at most, in perchlorates, where our DFT code's match a calculation with all the electrons."}, "notes": ["Sites are numbered by element in the order of the structure's list, and are given only where an element's atoms differ by 0.05 e or more.", "A Bader charge is not an oxidation state: in a salt it's usually smaller, and in an alloy it also counts how the atoms share the space.", "Our own script averages the atoms' charges, and gives any maximum of the density on a bond between two like atoms of a non-metal or metalloid to those atoms.", "Electrons between the atoms, as in an electride, count as an atom's unless the density has a maximum there."], "values": {"mean_charges_e": {"Sr": 1.38, "Zn": -0.02, "Ge": -0.88}, "charges_of_unlike_sites_e": {"Zn1": -0.31, "Zn2": -0.05, "Zn3": 0.15, "Ge1": -0.98, "Ge2": -0.81, "Ge3": -0.87}, "mean_basin_volumes_Å3": {"Sr": 18.7, "Zn": 17.6, "Ge": 24.7}}, "structure": {"cell": {"a": 4.283, "c": 10.862}, "sites": [["Sr", "1a", 0, 0, 0], ["Sr", "1b", 0.5, 0.5, 0.5033], ["Zn", "1a", 0, 0, 0.3819], ["Zn", "2c", 0.5, 0, 0.2534], ["Zn", "2c", 0.5, 0, 0.7502], ["Ge", "1a", 0, 0, 0.6155], ["Ge", "1b", 0.5, 0.5, 0.119], ["Ge", "1b", 0.5, 0.5, 0.8829]], "relaxed_in": "r²SCAN", "starting_structure": "a guess, made by putting other elements into another crystal's structure, and relaxing or resizing it with learned potentials"}, "ground_state": {"method": "r²SCAN", "program": "our DFT code", "energy_above_hull_meV_per_atom": 2, "magnetic_order": "none"}, "run_times": {"this_property": ["Our DFT code, r²SCAN single point with Bader charges (10 atoms, 432 k-points): 41 s on 4 vCPUs (AMD EPYC)."]}}